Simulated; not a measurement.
{"property": "how strain changes a point defect's energies", "host": "wurtzite AlN", "formula": "AlN", "defect": "B on a site of Al paired with Zr on a site of Al", "symbol": "B_Al–Zr_Al", "method": "Plane-wave PAW DFT, in a supercell of 300 sites with one k-point at Γ, Gaussian smearing of 0.01 eV and no symmetry, at 0 K and without vibrations, dispersion or spin–orbit coupling. Each charge starts from its own lowest site, structure and spin, which a search of many sites, rebonded shapes and random moves had found in r²SCAN and HSE06, without strain and with an older build. HSE06 relaxed the atoms to 0.005 eV/Å without strain, and to 0.01 at each strain of the series. DD-r²SCAN and r²SCAN each moved the atoms again, without strain. Each method has its own lattice and elastic constants, and its cutoff's middle is 510 eV in HSE06, 570 eV in DD-r²SCAN and 570 eV in r²SCAN. DD-r²SCAN is a dielectric-dependent global hybrid on r²SCAN, whose 23.6% of exact exchange is the inverse of r²SCAN's optical permittivity. G₀W₀ gives only the slope of the host's gap, on r²SCAN's orbitals and lattice and among 6×6×2 k-points, and warned that its gap or screening isn't converged. Each relaxed cell was searched for lower electronic states, with an open shell's net spin held. A strained one starts from the unstrained structure and magnetic order, so another form may come lower under strain. Dipoles come from the stress less the perfect supercell's, averaged over the defect's own symmetry. Charged formation energies have Kumagai and Oba's correction, with r²SCAN's static permittivity and its slope in the strain. Their dipoles take the band edge's own slope, in place of the program's estimated offset.", "known_error": "Against measurements, and as a share of their mean size, HSE06 missed the volumes of 12 dopants in Si, Ge, GaAs and diamond by 20% on average, the pressure shifts of 16 levels in Si, Ge, GaAs and InP by 19%, and the traceless dipoles of 6 defects in Si and diamond by 26%, with every clear sign right. Most of those levels' shifts are largely the band's own. No other host was checked, and so no oxide or nitride.", "definitions": "Strain and stress are positive in tension. The conventional cell's a lies along x and its b in the plane of x and y, and tensors are listed as xx, yy, zz, yz, xz and xy. The elastic dipole is minus the formation energy's slope in the strain, with the atoms' chemical potentials fixed. The relaxation volume is that energy's slope in the pressure, where 1 Å³ is 6.24 meV/GPa. It's the crystal's change of volume at a fixed number of sites. An atom's listed neighbours are only its nearest, and may leave out bonds that are over about a tenth longer. A charged defect's values depend on where its electrons go, and have the Fermi level tied to the valence band's top unless they name the conduction band. Where a strain splits either edge, dipoles and slopes take its mean, while the series takes the highest valence state and the lowest conduction one. Under biaxial strain the crystal is a film on the named plane with a free face, and under uniaxial stress a bar along the named direction with free sides, both by linear elasticity. Slopes are for the printed orientation under each equivalent plane or direction. The series takes at each sign the one that lowers the energy most, as if the defect could turn. Each charge is oriented and turned by itself, so the difference of two charges' printed slopes needn't be a level's. The values hold only for the printed form and its copies under the host's symmetry. Any form on an unlike site or along an unlike bond (basal instead of along c, or the reverse) wasn't strained, though it can lie close in energy and have slopes of the other sign.", "notes": ["By the search it can also take the charge -2 and +2, at which it wasn't strained.", "At a biaxial strain of -2% in HSE06, the charge -1 may have changed its form, as an atom moved 0.42 Å."], "host_crystal": {"space_group": "P6_3mc", "a_b_c_Å": {"HSE06": [3.105, 3.105, 4.968], "DD-r²SCAN": [3.094, 3.094, 4.951], "r²SCAN": [3.107, 3.107, 4.979]}, "volume_per_atom_Å3": {"HSE06": 10.37, "DD-r²SCAN": 10.26, "r²SCAN": 10.41}, "bulk_modulus_GPa": {"HSE06": 212, "DD-r²SCAN": 220, "r²SCAN": 210}, "elastic_constants_in_HSE06_GPa": {"C11": 406, "C12": 140, "C13": 110, "C33": 381, "C44": 123, "C66": 133}, "band_gap_eV": {"HSE06": 5.62, "DD-r²SCAN": 6.79, "r²SCAN": 4.91}, "gap_under_pressure_meV_per_GPa": {"HSE06": 43.7, "DD-r²SCAN": 43.8, "r²SCAN": 42.1, "G₀W₀": 47.5}, "dipole_to_add_per_unit_charge_for_the_conduction_band_in_HSE06_eV": [12.2, 12.2, 4.4, 0.0, 0.0, 0.0]}, "states": [{"charge": 1, "net_spin_μB": 0, "structure_in_HSE06": {"point_group_within_0.1_Å": "1", "in_words": "One Zr has 4 N at 2.02 to 2.06 Å, and lies on a site of Al, which in the perfect crystal has 4 neighbours at a mean 1.89 Å. One B has 4 N at 1.63 to 1.69 Å, and lies on a site of Al, which in the perfect crystal has 4 neighbours at a mean 1.89 Å. The host's other largest moves are N by 0.32 Å.", "nearest_atoms_Å": ["Zr -0.77 -1.35 -0.07", "B 0.77 1.35 0.07", "N 0.78 2.89 -0.47", "N 0.75 1.29 1.72", "N -0.62 0.65 -0.53", "N 2.12 0.49 -0.48", "N 0.88 -2.38 -0.59", "N -2.47 -2.37 -0.59", "N -0.80 -1.41 1.99"]}, "Bader_charges_and_volumes_in_HSE06": "Zr +2.35 e and 11.2 Å³; B +2.17 e and 2.1 Å³; the perfect host's Al +2.48 e and 3.7 Å³; the perfect host's N -2.48 e and 17.0 Å³", "elastic_dipole_eV": {"HSE06": [-4.8, -3.8, -0.5, 0.0, 0.0, 0.9], "DD-r²SCAN": [-4.4, -3.4, -0.1, 0.0, 0.0, 0.9], "r²SCAN": [-4.1, -3.2, 0.5, 0.0, 0.0, 0.9]}, "relaxation_volume_Å3": {"HSE06": -2.2, "DD-r²SCAN": -1.8, "r²SCAN": -1.6}, "relaxation_volume_with_the_Fermi_level_at_the_conduction_band_Å3": {"HSE06": 4.8, "DD-r²SCAN": 5.2, "r²SCAN": 5.1}, "slopes_of_the_formation_energy": {"meV_per_%_of_biaxial_strain": {"(0 0 1)": {"HSE06": 84, "DD-r²SCAN": 77, "r²SCAN": 76}}, "meV_per_%_of_strain_under_uniaxial_stress": {"[1 0 0], [0 1 0]": {"HSE06": 36, "DD-r²SCAN": 34, "r²SCAN": 34}, "[1 1 0]": {"HSE06": 16, "DD-r²SCAN": 14, "r²SCAN": 14}}}}, {"charge": 0, "net_spin_μB": 1, "structure_in_HSE06": {"point_group_within_0.04_Å": "1", "in_words": "One Zr has 4 N at 2.08 to 2.17 Å and 2 Al at 2.89 to 2.96 Å, and lies 0.22 Å from a site of Al, which in the perfect crystal has 4 neighbours at a mean 1.89 Å. One B has 4 N at 1.59 to 1.72 Å, and lies on a site of Al, which in the perfect crystal has 4 neighbours at a mean 1.89 Å. The host's other largest moves are N by 0.42 Å. The largest moments, in μB, are 0.54 on Zr.", "nearest_atoms_Å": ["B 1.57 0.01 0.12", "Zr -1.57 -0.01 -0.12", "N 0.35 -0.82 -0.47", "N 2.92 -0.74 -0.42", "N 1.50 0.04 1.78", "N 1.49 1.64 -0.43", "N -3.38 -0.93 -0.54", "N -1.63 2.04 -0.58", "N -1.62 0.02 2.05", "Al 0.01 -0.87 -2.37", "Al -3.22 -0.88 -2.42"]}, "Bader_charges_and_volumes_in_HSE06": "Zr +1.98 e and 12.7 Å³; B +2.18 e and 2.0 Å³", "elastic_dipole_eV": {"HSE06": [3.9, -1.3, -6.3, -1.6, 0.1, 0.0], "DD-r²SCAN": [4.8, -0.6, -5.9, -1.7, 0.1, 0.0], "r²SCAN": [4.3, -0.6, -5.5, -1.8, 0.2, 0.1]}, "relaxation_volume_Å3": {"HSE06": -1.2, "DD-r²SCAN": -0.7, "r²SCAN": -0.7}, "slopes_of_the_formation_energy": {"meV_per_%_of_biaxial_strain": {"(0 0 1)": {"HSE06": -62, "DD-r²SCAN": -75, "r²SCAN": -68}}, "meV_per_%_of_strain_under_uniaxial_stress": {"[1 0 0]": {"HSE06": -55, "DD-r²SCAN": -62, "r²SCAN": -56}, "[1 1 0]": {"HSE06": -6, "DD-r²SCAN": -9, "r²SCAN": -9}, "[0 1 0]": {"HSE06": -5, "DD-r²SCAN": -10, "r²SCAN": -8}}}}, {"charge": -1, "net_spin_μB": 2, "structure_in_HSE06": {"point_group_within_0.04_Å": "m", "in_words": "One B has 3 N at 1.44 to 1.54 Å, and lies 0.57 Å from a site of Al, which in the perfect crystal has 4 neighbours at a mean 1.89 Å. One Zr has 3 N at 2.13 to 2.14 Å, 1 N at 2.40 Å, 1 N at 2.59 Å and 4 Al at 2.90 to 2.97 Å, and lies 0.46 Å from a site of Al, which in the perfect crystal has 4 neighbours at a mean 1.89 Å. The host's other largest moves are N by 0.64 Å. The largest moments, in μB, are 0.96 on Zr, 0.10 on Al and 0.10 on Al.", "nearest_atoms_Å": ["B -0.93 0.54 -1.03", "Zr 0.93 -0.54 1.03", "N -0.84 0.48 0.41", "N -1.91 -0.48 -1.65", "N -0.54 1.89 -1.65", "N 2.86 0.35 0.78", "N 1.12 -2.65 0.78", "N 1.17 -0.68 3.41", "N 1.22 -0.70 -1.54", "Al 2.74 0.25 -1.09", "Al 1.16 -2.50 -1.09", "Al -2.01 -0.62 1.43", "Al -0.47 2.05 1.43"]}, "Bader_charges_and_volumes_in_HSE06": "B +2.23 e and 2.0 Å³; Zr +1.65 e and 14.6 Å³", "elastic_dipole_eV": {"HSE06": [15.8, 8.6, -4.2, 0.4, -0.7, -6.2], "DD-r²SCAN": [17.2, 9.6, -3.9, 0.4, -0.7, -6.5], "r²SCAN": [16.0, 9.0, -3.8, 0.5, -0.8, -6.1]}, "relaxation_volume_Å3": {"HSE06": 4.6, "DD-r²SCAN": 5.0, "r²SCAN": 4.9}, "relaxation_volume_with_the_Fermi_level_at_the_conduction_band_Å3": {"HSE06": -2.4, "DD-r²SCAN": -2.0, "r²SCAN": -1.9}, "slopes_of_the_formation_energy": {"meV_per_%_of_biaxial_strain": {"(0 0 1)": {"HSE06": -269, "DD-r²SCAN": -290, "r²SCAN": -270}}, "meV_per_%_of_strain_under_uniaxial_stress": {"[1 0 0], [0 1 0]": {"HSE06": -142, "DD-r²SCAN": -152, "r²SCAN": -141}, "[1 1 0]": {"HSE06": -3, "DD-r²SCAN": -6, "r²SCAN": -6}}}}], "levels": [{"transition": "(+1/0)", "above_the_valence_band_eV": {"HSE06": 4.33, "DD-r²SCAN": 4.86, "r²SCAN": 3.78}, "growth_of_its_distance_from_the_valence_band_meV_per_GPa": {"HSE06": 6, "DD-r²SCAN": 7, "r²SCAN": 6}, "growth_of_its_distance_from_the_conduction_band_meV_per_GPa": {"HSE06": 37, "DD-r²SCAN": 37, "r²SCAN": 37}}, {"transition": "(0/-1)", "notes": ["These charges' lowest forms are different centres, on unlike sites, along unlike axes or with their parts exchanged. So this level and its shifts hold only if the defect can move from one to the other."], "above_the_valence_band_eV": {"HSE06": 5.02, "DD-r²SCAN": 5.51, "r²SCAN": 4.35}, "growth_of_its_distance_from_the_valence_band_meV_per_GPa": {"HSE06": 36, "DD-r²SCAN": 35, "r²SCAN": 35}, "growth_of_its_distance_from_the_conduction_band_meV_per_GPa": {"HSE06": 8, "DD-r²SCAN": 8, "r²SCAN": 7}}], "agreement_of_the_methods": "Each of the defect's volumes and slopes has 3 methods. Of the 18 that aren't close to zero, they agree on every sign, and their range is a median 11% of the largest size. They agree on the order of the charges' volumes.", "series_in_HSE06": {"hydrostatic_pressure": {"volume_change_%": [-1.5, 0.0, 1.5], "pressure_GPa": [3.27, 0.0, -3.08], "band_gap_eV": [5.761, 5.623, 5.485], "charge_+1": {"change_in_formation_energy_meV": [-43, 0, 42], "the_same_at_the_conduction_band_meV": [95, 0, -95], "mean_distance_from_Zr_to_its_4_nearest_N_Å": [2.038, 2.045, 2.052], "mean_distance_from_B_to_its_4_nearest_N_Å": [1.651, 1.66, 1.669]}, "charge_0": {"change_in_formation_energy_meV": [-24, 0, 23], "mean_distance_from_Zr_to_its_4_nearest_N_Å": [2.105, 2.113, 2.121], "mean_distance_from_B_to_its_4_nearest_N_Å": [1.643, 1.652, 1.661]}, "charge_-1": {"change_in_formation_energy_meV": [87, 0, -92], "mean_distance_from_B_to_its_3_nearest_N_Å": [1.504, 1.507, 1.51], "mean_distance_from_Zr_to_its_3_nearest_N_Å": [2.127, 2.136, 2.144]}, "(+1/0)_above_the_valence_band_eV": [4.35, 4.331, 4.312], "(0/-1)_between_different_centres_above_the_valence_band_eV": [5.136, 5.025, 4.91]}, "biaxial_strain_on_(0 0 1)": {"strain_%": [-2.0, -1.0, 0.0, 1.0, 2.0], "stress_GPa": [-10.51, -5.05, 0.0, 4.65, 8.92], "volume_change_per_unit_strain": 1.42, "band_gap_eV": [6.014, 5.84, 5.623, 5.405, 5.189], "rise_of_the_valence_top_beyond_its_mean_slope_meV": [28, -2, 0, -4, -15], "charge_+1": {"change_in_formation_energy_meV": [-165, -92, 0, 73, 130], "the_same_at_the_conduction_band_meV": [226, 126, 0, -144, -303], "mean_distance_from_Zr_to_its_4_nearest_N_Å": [2.028, 2.036, 2.045, 2.054, 2.064], "mean_distance_from_B_to_its_4_nearest_N_Å": [1.645, 1.652, 1.66, 1.668, 1.677]}, "charge_0": {"change_in_formation_energy_meV": [114, 60, 0, -63, -130], "mean_distance_from_Zr_to_its_4_nearest_N_Å": [2.093, 2.103, 2.113, 2.123, 2.133], "mean_distance_from_B_to_its_4_nearest_N_Å": [1.636, 1.644, 1.652, 1.66, 1.67]}, "charge_-1": {"change_in_formation_energy_meV": [384, 256, 0, -276, -566], "mean_distance_from_B_to_its_3_nearest_N_Å": [1.577, 1.508, 1.507, 1.509, 1.512], "mean_distance_from_Zr_to_its_3_nearest_N_Å": [2.089, 2.117, 2.136, 2.154, 2.173]}, "(+1/0)_above_the_valence_band_eV": [4.61, 4.483, 4.331, 4.195, 4.071], "(0/-1)_between_different_centres_above_the_valence_band_eV": [5.295, 5.221, 5.025, 4.812, 4.589]}, "uniaxial_stress_along_[1 0 0]_unless_another_is_named": {"strain_%": [-1.0, 0.0, 1.0], "stress_GPa": [-3.53, 0.0, 3.35], "volume_change_per_unit_strain": 0.51, "band_gap_eV": [5.698, 5.623, 5.544], "charge_+1": {"direction": ["[0 1 0]", null, "[1 1 0]"], "change_in_formation_energy_meV": [-40, 0, 12], "the_same_at_the_conduction_band_meV": [35, 0, -66], "mean_distance_from_Zr_to_its_4_nearest_N_Å": [2.042, 2.045, 2.049], "mean_distance_from_B_to_its_4_nearest_N_Å": [1.657, 1.66, 1.662]}, "charge_0": {"direction": ["[0 1 0]", null, "[1 0 0]"], "change_in_formation_energy_meV": [1, 0, -56], "mean_distance_from_Zr_to_its_4_nearest_N_Å": [2.109, 2.113, 2.117], "mean_distance_from_B_to_its_4_nearest_N_Å": [1.648, 1.652, 1.654]}, "charge_-1": {"direction": ["[1 1 0]", null, "[1 0 0]"], "change_in_formation_energy_meV": [-2, 0, -148], "mean_distance_from_B_to_its_3_nearest_N_Å": [1.502, 1.507, 1.505], "mean_distance_from_Zr_to_its_3_nearest_N_Å": [2.132, 2.136, 2.143]}, "(+1/0)_above_the_valence_band_eV": [4.372, 4.331, 4.263], "(0/-1)_between_different_centres_above_the_valence_band_eV": [5.022, 5.025, 4.933]}}, "run_times": ["HSE06 relaxation and search for lower states of the perfect supercell, in the DFT code (300 atoms): 30 s on one H100.", "HSE06 relaxation and search for lower states, in the DFT code, 3 runs (300 atoms): 32 to 46 s each on one H100.", "HSE06 relaxations and searches for lower states under strain of the perfect supercell, in the DFT code, 5 runs (300 atoms): 50 to 97 s each on one H200.", "HSE06 relaxations and searches for lower states under strain, in the DFT code, 3 runs (300 atoms): 220 to 270 s each on one H100.", "DD-r²SCAN relaxation and search for lower states of the perfect supercell, in the DFT code (300 atoms): 43 s on one H200.", "DD-r²SCAN relaxation and search for lower states, in the DFT code, 3 runs (300 atoms): 43 to 69 s each on one H100.", "r²SCAN relaxation and search for lower states of the perfect supercell, in the DFT code (300 atoms): 66 s on 16 vCPUs (AMD EPYC).", "r²SCAN relaxation and search for lower states, in the DFT code, 3 runs (300 atoms): 209 to 312 s each on 16 vCPUs (AMD EPYC 9755)."]}